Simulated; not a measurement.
{"formula": "Ba6Sc2W3O18", "space_group": "R-3m", "property": "phonon spectrum", "method": {"name": "harmonic phonons by finite displacements in r²SCAN", "program": "The DFT code for the forces and phonopy 4.13 for the interpolation, with our own scripts for the force constants and sums", "known_error": "In our tests of r²SCAN on insulators without moments, the highest optical frequency at Γ, without any longitudinal shift, was typically 1.3% from the measured one (91 crystals) and the entropy at 298 K 1.2% (62), with nine in ten within about 6 and 4%, but one soft polar mode was 30% too low."}, "notes": ["The force constants are from frozen waves at 4 distinct wavevectors, on a superlattice that is at least 11 Å across.", "The LO–TO splitting is from Born charges and ε∞ found by perturbation theory with r²SCAN.", "The optical frequencies at Γ are without the shift of the longitudinal modes.", "The sums over the modes are given whether or not the crystal survives to each temperature, and leave out anharmonicity and thermal expansion.", "An instability between the calculated wavevectors could be missed, as could a weak one to a uniform strain.", "The Debye temperature is that of a Debye spectrum with the same mean frequency, and can lie far from the usual one, which rests on the sound waves.", "The dispersion's lines are in the reciprocal axes of the conventional cell, and run from Γ up to the wave that doubles the primitive cell. A point with * is interpolated, which is least sure for the lowest branches, and can make a real mode imaginary. At ζ = 0 the longitudinal modes have their shift for that direction.", "Wavevectors q are in the reciprocal axes of the conventional cell.", "The values leave out spin–orbit coupling.", "The remaining notes are on the crystal's structure and ground state.", "In a wide-gap oxide of Ti, V, Nb, Ta, Mo or W, the gap in r²SCAN is typically 0 to 15% below the measured edge of absorption, by our tests."], "structure": {"cell": {"a": 5.783, "c": 42.247}, "sites": [["Ba", "6c", 0, 0, 0.0858], ["Ba", "6c", 0, 0, 0.1883], ["Ba", "6c", 0, 0, 0.3627], ["Sc", "6c", 0, 0, 0.2752], ["W", "3a", 0, 0, 0], ["W", "6c", 0, 0, 0.4477], ["O", "18h", 0.1581, 0.8419, 0.9738], ["O", "18h", 0.1593, 0.8407, 0.4169], ["O", "18h", 0.1588, 0.8412, 0.5309]], "relaxed_in": "r²SCAN", "starting_structure": "a guess, made by putting other elements into another crystal's structure, and relaxing or resizing it with learned potentials"}, "values": {"has_imaginary_modes": false, "highest_frequency_cm-1": 864, "optical_frequencies_at_gamma_cm-1": [62, 62, 65, 65, 90, 93, 102, 102, 104, 104, 104, 105, 109, 116, 116, 116, 131, 131, 131, 131, 131, 131, 135, 140, 140, 143, 143, 158, 158, 158, 172, 184, 184, 229, 229, 237, 245, 245, 246, 260, 260, 267, 273, 273, 284, 284, 296, 296, 298, 298, 311, 312, 312, 335, 335, 405, 405, 415, 415, 426, 427, 430, 430, 435, 442, 459, 505, 505, 505, 505, 548, 548, 566, 566, 566, 687, 687, 697, 697, 721, 740, 818, 858, 859], "highest_longitudinal_frequency_at_gamma_cm-1": 864, "frequencies_at_zone_boundary_cm-1": {"q = (0, 0, 3/2)": [29, 29, 38, 38, 54, 71, 85, 85, 89, 89, 92, 107, 110, 110, 111, 114, 115, 115, 122, 122, 131, 131, 132, 132, 137, 138, 138, 139, 139, 146, 160, 167, 167, 175, 181, 181, 233, 233, 234, 240, 240, 248, 260, 260, 264, 264, 267, 296, 296, 297, 303, 303, 306, 307, 307, 331, 331, 410, 410, 411, 411, 425, 425, 428, 430, 430, 431, 445, 460, 505, 505, 505, 505, 548, 548, 566, 566, 687, 687, 697, 697, 706, 725, 738, 818, 858, 864], "q = (1/2, 0, 1/2)": [68, 69, 70, 78, 84, 84, 88, 92, 92, 97, 97, 98, 98, 99, 103, 111, 119, 121, 126, 131, 136, 136, 140, 142, 149, 150, 151, 156, 164, 181, 189, 190, 199, 220, 227, 233, 242, 243, 243, 248, 250, 255, 267, 267, 273, 276, 278, 293, 296, 300, 318, 323, 329, 340, 343, 368, 370, 386, 389, 390, 393, 410, 416, 421, 421, 446, 455, 460, 472, 501, 502, 509, 523, 534, 538, 553, 567, 571, 686, 697, 717, 729, 741, 783, 808, 847, 848], "q = (0, 1/2, 1)": [68, 70, 70, 77, 81, 85, 90, 91, 94, 95, 97, 97, 98, 101, 103, 111, 115, 123, 131, 131, 132, 135, 141, 144, 148, 148, 154, 159, 162, 179, 189, 194, 204, 213, 219, 240, 240, 245, 248, 249, 250, 251, 258, 263, 277, 282, 285, 294, 294, 298, 310, 324, 328, 330, 362, 364, 371, 384, 385, 391, 397, 410, 410, 420, 424, 450, 455, 458, 472, 501, 502, 509, 524, 531, 538, 551, 570, 571, 686, 697, 717, 729, 741, 783, 808, 847, 848]}, "dispersion_cm-1": {"(ζ, 0, 0)": {"ζ = 0": [0, 0, 0, 62, 62, 65, 69, 90, 93, 102, 103, 104, 104, 104, 105, 109, 116, 116, 117, 131, 131, 131, 131, 131, 135, 140, 140, 143, 143, 148, 158, 158, 159, 172, 184, 184, 229, 237, 245, 245, 246, 260, 260, 267, 270, 273, 284, 284, 296, 296, 298, 298, 311, 312, 312, 335, 335, 405, 405, 413, 415, 426, 427, 429, 430, 430, 435, 442, 459, 505, 505, 505, 521, 548, 566, 566, 566, 610, 687, 687, 697, 721, 740, 770, 818, 858, 859], "ζ = 3/4*": [53, 56, 60, 63, 74, 84, 84, 90, 94, 95, 101, 102, 102, 106, 108, 111, 111, 119, 127, 129, 131, 134, 134, 136, 140, 142, 150, 156, 157, 162, 164, 167, 188, 195, 201, 207, 237, 239, 250, 256, 257, 258, 262, 272, 275, 280, 283, 284, 289, 293, 296, 314, 316, 324, 330, 343, 348, 390, 402, 402, 404, 421, 422, 424, 426, 443, 451, 453, 461, 503, 504, 511, 514, 543, 550, 556, 569, 592, 686, 698, 710, 727, 731, 778, 813, 854, 855], "ζ = 3/2": [68, 70, 70, 77, 81, 85, 90, 91, 94, 95, 97, 97, 98, 101, 103, 111, 115, 123, 131, 131, 132, 135, 141, 144, 148, 148, 154, 159, 162, 179, 189, 194, 204, 213, 219, 240, 240, 245, 248, 249, 250, 251, 258, 263, 277, 282, 285, 294, 294, 298, 310, 324, 328, 330, 362, 364, 371, 384, 385, 391, 397, 410, 410, 420, 424, 450, 455, 458, 472, 501, 502, 509, 524, 531, 538, 551, 570, 571, 686, 697, 717, 729, 741, 783, 808, 847, 848]}, "(ζ, ζ, 0)": {"ζ = 0": [0, 0, 0, 62, 62, 65, 69, 90, 93, 102, 103, 104, 104, 104, 105, 109, 116, 116, 117, 131, 131, 131, 131, 131, 135, 140, 140, 143, 143, 148, 158, 158, 159, 172, 184, 184, 229, 237, 245, 245, 246, 260, 260, 267, 270, 273, 284, 284, 296, 296, 298, 298, 311, 312, 312, 335, 335, 405, 405, 413, 415, 426, 427, 429, 430, 430, 435, 442, 459, 505, 505, 505, 521, 548, 566, 566, 566, 610, 687, 687, 697, 721, 740, 770, 818, 858, 859], "ζ = 1/3*": [67, 68, 69, 87, 88, 89, 90, 92, 93, 94, 95, 97, 99, 101, 102, 108, 114, 120, 125, 136, 136, 136, 138, 143, 150, 160, 161, 171, 183, 184, 195, 196, 202, 217, 222, 223, 244, 247, 250, 251, 254, 263, 268, 274, 276, 283, 296, 298, 305, 310, 311, 316, 334, 346, 354, 358, 361, 365, 380, 387, 395, 398, 420, 425, 425, 447, 459, 462, 462, 497, 500, 521, 521, 531, 543, 556, 559, 565, 688, 688, 723, 723, 767, 767, 805, 845, 847], "ζ = 1/2": [68, 70, 70, 77, 81, 85, 90, 91, 94, 95, 97, 97, 98, 101, 103, 111, 115, 123, 131, 131, 132, 135, 141, 144, 148, 148, 154, 159, 162, 179, 189, 194, 204, 213, 219, 240, 240, 245, 248, 249, 250, 251, 258, 263, 277, 282, 285, 294, 294, 298, 310, 324, 328, 330, 362, 364, 371, 384, 385, 391, 397, 410, 410, 420, 424, 450, 455, 458, 472, 501, 502, 509, 524, 531, 538, 551, 570, 571, 686, 697, 717, 729, 741, 783, 808, 847, 848]}, "(0, 0, ζ)": {"ζ = 0": [0, 0, 0, 62, 62, 65, 65, 90, 102, 102, 104, 104, 104, 104, 105, 116, 116, 117, 120, 131, 131, 131, 131, 131, 135, 139, 140, 140, 143, 143, 158, 158, 160, 172, 184, 184, 229, 229, 237, 245, 245, 246, 260, 260, 267, 273, 273, 284, 284, 296, 296, 298, 305, 312, 312, 335, 335, 405, 405, 415, 415, 423, 426, 428, 430, 430, 435, 444, 459, 505, 505, 505, 505, 548, 548, 566, 566, 687, 687, 697, 697, 708, 721, 741, 818, 858, 864], "ζ = 3/4*": [16, 16, 31, 49, 49, 76, 76, 87, 94, 96, 96, 106, 107, 108, 108, 115, 115, 115, 121, 127, 130, 130, 132, 132, 136, 139, 139, 140, 140, 143, 160, 163, 163, 173, 183, 183, 231, 231, 236, 243, 243, 248, 261, 261, 267, 267, 267, 293, 293, 296, 296, 298, 306, 311, 311, 333, 333, 406, 406, 414, 414, 424, 426, 428, 430, 430, 433, 445, 460, 505, 505, 505, 505, 548, 548, 566, 566, 687, 687, 697, 697, 707, 723, 740, 818, 858, 864], "ζ = 3/2": [29, 29, 38, 38, 54, 71, 85, 85, 89, 89, 92, 107, 110, 110, 111, 114, 115, 115, 122, 122, 131, 131, 132, 132, 137, 138, 138, 139, 139, 146, 160, 167, 167, 175, 181, 181, 233, 233, 234, 240, 240, 248, 260, 260, 264, 264, 267, 296, 296, 297, 303, 303, 306, 307, 307, 331, 331, 410, 410, 411, 411, 425, 425, 428, 430, 430, 431, 445, 460, 505, 505, 505, 505, 548, 548, 566, 566, 687, 687, 697, 697, 706, 725, 738, 818, 858, 864]}}, "density_of_states": {"bin_width_cm-1": 50, "percent_of_modes": [1, 13, 16, 8, 6, 12, 6, 5, 7, 3, 6, 3, 0, 2, 3, 1, 2, 1]}, "mean_frequency_cm-1": 315, "mean_frequency_by_element_cm-1": {"Ba": 106, "Sc": 284, "W": 193, "O": 408}, "debye_temperature_of_the_mean_frequency_K": 604, "widest_gap_cm-1": 27, "branch_groups": [{"branches": 69, "range_cm-1": [0, 472], "kinetic_energy_percent": {"O": 53, "Ba": 26, "W": 12}}, {"branches": 15, "range_cm-1": [497, 783], "kinetic_energy_percent": {"O": 95}}, {"branches": 1, "range_cm-1": [805, 818], "kinetic_energy_percent": {"O": 99}}, {"branches": 2, "range_cm-1": [845, 864], "kinetic_energy_percent": {"O": 98}}], "zero_point_energy_meV_per_atom": 58.5, "vibrational_free_energy_meV_per_atom": {"50 K": 58, "100 K": 56, "200 K": 44, "298 K": 24, "600 K": -75, "1000 K": -263}, "vibrational_entropy_J_per_K_mol_atoms": {"50 K": 2.0, "100 K": 6.8, "200 K": 16.0, "298 K": 23.4, "600 K": 38.7, "1000 K": 51.0}, "isochoric_heat_capacity_J_per_K_mol_atoms": {"50 K": 4.3, "100 K": 9.9, "200 K": 16.7, "298 K": 20.0, "600 K": 23.4, "1000 K": 24.4}, "isochoric_specific_heat_at_298_K_J_per_g_K": 0.331, "mean_on_site_force_constant_N_per_m": {"Ba": 108, "Sc": 239, "W": 649, "O": 194}, "rms_displacement_along_one_axis_at_298_K_Å": {"Ba": 0.08, "Sc": 0.063, "W": 0.057, "O": 0.086}, "rms_displacement_along_one_axis_at_0_K_Å": {"Ba": 0.036, "Sc": 0.039, "W": 0.026, "O": 0.058}, "rms_displacement_by_axis_at_298_K_Å": {"Ba": {"c": 0.082, "perpendicular to c": 0.08}, "Sc": {"c": 0.063, "perpendicular to c": 0.063}, "W": {"c": 0.056, "perpendicular to c": 0.057}, "O": {"c": 0.085, "perpendicular to c": 0.087}}}, "ground_state": {"method": "r²SCAN", "program": "dft", "energy_above_hull_meV_per_atom": 0, "magnetic_order": "none"}, "notes_on_the_results": {"notes": ["The zone's boundary is listed only where a wave doubles the cell. The softest mode there has 44% of its kinetic energy on Ba, 30% on W and 19% on O, and moves the atoms mostly perpendicular to c."]}, "run_times": {"this_property": ["r²SCAN single point, 91 runs: from 12 s (29 atoms, 128 k-points) to 99 s (58 atoms, 64 k-points) on 16 vCPUs (AMD EPYC), summing to 95 min.", "r²SCAN DFPT permittivity and Born charges with their ground state (29 atoms, 32 k-points, further k-points of its own for the field's response): 36 s on 16 vCPUs (AMD EPYC).", "phonopy, phonon spectrum and thermal properties from given force constants (29 atoms): 11 s on 4 vCPUs (AMD EPYC).", "phonopy, phonon density of states from given force constants (29 atoms): 5 s on 4 vCPUs (AMD EPYC).", "phonopy, phonon dispersion from given force constants (29 atoms): 2 s on 4 vCPUs (AMD EPYC).", "Together these used 26 vCPU-hours."]}}